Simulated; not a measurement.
{"property": "how strain changes a point defect's energies", "host": "monoclinic ZrO2", "formula": "ZrO2", "defect": "F on a site of O paired with N on a site of O", "symbol": "F_O–N_O", "method": "Plane-wave PAW DFT, in a supercell of 144 sites with one k-point away from Γ, Gaussian smearing of 0.01 eV and no symmetry, at 0 K and without vibrations, dispersion or spin–orbit coupling. Each charge starts from its own lowest site, structure and spin, which a search of many sites, rebonded shapes and random moves had found in r²SCAN and HSE06, without strain and with an older build. HSE06 relaxed the atoms to 0.005 eV/Å without strain, and to 0.01 at each strain of the series. DD-r²SCAN, r²SCAN and HSEsol each moved the atoms again, without strain. Each method has its own lattice and elastic constants, and its cutoff's middle is 510 eV in HSE06, 570 eV in DD-r²SCAN, 570 eV in r²SCAN and 570 eV in HSEsol. DD-r²SCAN is a dielectric-dependent global hybrid on r²SCAN, whose 20.6% of exact exchange is the inverse of r²SCAN's optical permittivity. Each relaxed cell was searched for lower electronic states, with an open shell's net spin held. A strained one starts from the unstrained structure and magnetic order, so another form may come lower under strain. Dipoles come from the stress less the perfect supercell's, averaged over the defect's own symmetry. Charged formation energies have Kumagai and Oba's correction, with r²SCAN's static permittivity and its slope in the strain. Their dipoles take the band edge's own slope, in place of the program's estimated offset.", "known_error": "Against measurements, and as a share of their mean size, HSE06 missed the volumes of 12 dopants in Si, Ge, GaAs and diamond by 20% on average, the pressure shifts of 16 levels in Si, Ge, GaAs and InP by 19%, and the traceless dipoles of 6 defects in Si and diamond by 26%, with every clear sign right. Most of those levels' shifts are largely the band's own. No other host was checked, and so no oxide or nitride.", "definitions": "Strain and stress are positive in tension. The conventional cell's a lies along x and its b in the plane of x and y, and tensors are listed as xx, yy, zz, yz, xz and xy. The elastic dipole is minus the formation energy's slope in the strain, with the atoms' chemical potentials fixed. The relaxation volume is that energy's slope in the pressure, where 1 Å³ is 6.24 meV/GPa. It's the crystal's change of volume at a fixed number of sites. An atom's listed neighbours are only its nearest, and may leave out bonds that are over about a tenth longer. A charged defect's values depend on where its electrons go, and have the Fermi level tied to the valence band's top unless they name the conduction band. Where a strain splits either edge, dipoles and slopes take its mean, while the series takes the highest valence state and the lowest conduction one. Under biaxial strain the crystal is a film on the named plane with a free face, and under uniaxial stress a bar along the named direction with free sides, both by linear elasticity. The values hold only for the printed form and its copies under the host's symmetry. Any form on an unlike site or along an unlike bond wasn't strained, though it can lie close in energy and have slopes of the other sign.", "notes": ["At the charge +3: In the search this pair lay above its separated parts at every Fermi level, so it isn't bound, and would last only while they can't move.", "By the search it can also take the charge +5 and +6, at which it wasn't strained.", "All the methods share a supercell and k-point that needn't have the host's symmetry. Where an unpaired electron has nearly equal orbitals to choose from, that can pick one or turn the dipole.", "r²SCAN has no value for the charge -1, since a carrier spread over the supercell.", "In HSE06 the charge -1 has a carrier that is only weakly bound, and spreads over many atoms. Its dipole's shape and axis may follow the supercell and its k-point, so those, its slopes and its series away from pure pressure are unreliable in every method."], "host_crystal": {"space_group": "P2_1/c", "a_b_c_Å": {"HSE06": [5.15, 5.197, 5.323], "DD-r²SCAN": [5.135, 5.199, 5.305], "r²SCAN": [5.153, 5.225, 5.33], "HSEsol": [5.11, 5.179, 5.268]}, "β_in_HSE06_degrees": 99.6, "volume_per_atom_Å3": {"HSE06": 11.71, "DD-r²SCAN": 11.65, "r²SCAN": 11.8, "HSEsol": 11.46}, "bulk_modulus_GPa": {"HSE06": 203, "DD-r²SCAN": 185, "r²SCAN": 176, "HSEsol": 183}, "elastic_constants_in_HSE06_GPa": {"C11": 344, "C12": 177, "C13": 107, "C15": 45, "C22": 393, "C23": 170, "C25": -6, "C33": 293, "C35": 1, "C44": 87, "C46": -10, "C55": 92, "C66": 130}, "band_gap_eV": {"HSE06": 5.3, "DD-r²SCAN": 6.02, "r²SCAN": 4.15, "HSEsol": 5.23}, "gap_under_pressure_meV_per_GPa": {"HSE06": -3.6, "DD-r²SCAN": 1.9, "r²SCAN": 0.8, "HSEsol": 6.7}, "dipole_to_add_per_unit_charge_for_the_conduction_band_in_HSE06_eV": [0.1, 3.7, -3.5, 0.0, -2.1, 0.0]}, "states": [{"charge": 3, "net_spin_μB": 1, "structure_in_HSE06": {"point_group_within_0.04_Å": "1", "in_words": "One F has 3 Zr at 2.18 to 2.25 Å and 2 O at 2.49 to 2.53 Å, and lies on a site of O, which in the perfect crystal has 3 neighbours at a mean 2.08 Å. One N has 1 O at 1.36 Å and 2 Zr at 2.17 to 2.27 Å, and lies 0.95 Å from a site of O, which in the perfect crystal has 3 neighbours at a mean 2.08 Å. The host's other largest moves are O by 0.63 Å. The largest moments, in μB, are 0.67 on N and 0.15 on O.", "nearest_atoms_Å": ["F 0.27 -1.31 0.00", "N -0.24 1.31 -0.05", "O -0.40 1.76 1.22", "Zr -1.56 -2.45 -0.29", "Zr -1.57 3.00 -0.29", "Zr 1.68 0.28 -0.68", "Zr 1.03 -1.99 2.00", "O 2.53 -0.81 0.94", "O -0.69 -3.04 1.57"]}, "Bader_charges_and_volumes_in_HSE06": "F -0.81 e and 11.3 Å³; N -0.50 e and 12.0 Å³; the perfect host's O -1.36 e and 12.7 Å³; the perfect host's Zr +2.73 e and 9.8 Å³", "elastic_dipole_eV": {"HSE06": [3.2, 7.3, 9.9, -2.5, 4.9, 2.0], "DD-r²SCAN": [2.1, 7.7, 7.3, -2.6, 5.1, 1.8], "r²SCAN": [2.5, 7.9, 7.3, -2.5, 4.8, 1.9], "HSEsol": [1.0, 8.2, 5.8, -2.5, 5.4, 1.9]}, "relaxation_volume_Å3": {"HSE06": 4.7, "DD-r²SCAN": 3.1, "r²SCAN": 3.6, "HSEsol": 1.7}, "relaxation_volume_with_the_Fermi_level_at_the_conduction_band_Å3": {"HSE06": 3.0, "DD-r²SCAN": 4.0, "r²SCAN": 3.9, "HSEsol": 5.0}, "slopes_of_the_formation_energy": {"meV_per_%_of_biaxial_strain": {"(0 0 1)": {"HSE06": 10, "DD-r²SCAN": -5, "r²SCAN": -13, "HSEsol": -19}}, "meV_per_%_of_strain_under_uniaxial_stress": {"[1 0 0]": {"HSE06": 36, "DD-r²SCAN": 44, "r²SCAN": 39, "HSEsol": 58}}}}, {"charge": 0, "net_spin_μB": 0, "structure_in_HSE06": {"point_group_within_0.1_Å": "1", "in_words": "One F has 3 Zr at 2.13 to 2.31 Å, 1 O at 2.54 Å and 1 N at 2.54 Å, and lies on a site of O, which in the perfect crystal has 3 neighbours at a mean 2.08 Å. One N has 4 Zr at 2.11 to 2.21 Å, and lies on a site of O, which in the perfect crystal has 4 neighbours at a mean 2.21 Å.", "nearest_atoms_Å": ["F -1.17 -0.21 -0.46", "N 1.18 0.18 0.44", "Zr -0.23 -0.95 1.52", "Zr -2.88 -1.45 -0.74", "Zr 1.93 1.63 1.85", "Zr 0.26 1.30 -1.18", "Zr 2.34 -1.32 -0.69", "O -2.00 -2.04 1.10"]}, "Bader_charges_and_volumes_in_HSE06": "F -0.81 e and 11.5 Å³; N -1.74 e and 13.9 Å³", "elastic_dipole_eV": {"HSE06": [3.3, 2.0, 1.5, -0.9, 0.0, 2.3], "DD-r²SCAN": [3.6, 2.0, 2.1, -0.8, -0.2, 2.3], "r²SCAN": [3.4, 1.9, 2.0, -0.8, -0.1, 2.2], "HSEsol": [3.6, 2.0, 2.4, -0.8, -0.2, 2.2]}, "relaxation_volume_Å3": {"HSE06": 1.8, "DD-r²SCAN": 2.4, "r²SCAN": 2.4, "HSEsol": 2.6}, "slopes_of_the_formation_energy": {"meV_per_%_of_biaxial_strain": {"(0 0 1)": {"HSE06": -39, "DD-r²SCAN": -35, "r²SCAN": -35, "HSEsol": -33}}, "meV_per_%_of_strain_under_uniaxial_stress": {"[1 0 0]": {"HSE06": -23, "DD-r²SCAN": -27, "r²SCAN": -26, "HSEsol": -27}}}}, {"charge": -1, "net_spin_μB": 1, "structure_in_HSE06": {"point_group_within_0.04_Å": "1", "in_words": "One F has 3 Zr at 2.18 to 2.30 Å, 1 N at 2.54 Å and 1 O at 2.54 Å, and lies on a site of O, which in the perfect crystal has 3 neighbours at a mean 2.08 Å. One N has 4 Zr at 2.11 to 2.21 Å, and lies on a site of O, which in the perfect crystal has 4 neighbours at a mean 2.21 Å. The largest moments, in μB, are 0.34 on Zr.", "nearest_atoms_Å": ["F -1.16 -0.24 -0.47", "N 1.17 0.21 0.45", "Zr -0.25 -0.93 1.52", "Zr 1.91 1.66 1.85", "Zr 0.24 1.31 -1.17", "Zr -2.93 -1.49 -0.70", "Zr 2.33 -1.29 -0.68", "O -2.03 -2.02 1.13"]}, "Bader_charges_and_volumes_in_HSE06": "F -0.82 e and 11.6 Å³; N -1.75 e and 13.8 Å³", "elastic_dipole_eV": {"HSE06": [7.4, 2.8, 1.6, -0.2, -2.4, 0.1], "DD-r²SCAN": [8.6, 2.6, 4.2, -0.1, -2.9, -0.2], "HSEsol": [8.6, 2.5, 4.5, -0.1, -2.9, 0.2]}, "relaxation_volume_Å3": {"HSE06": 3.6, "DD-r²SCAN": 6.0, "HSEsol": 6.3}, "relaxation_volume_with_the_Fermi_level_at_the_conduction_band_Å3": {"HSE06": 4.1, "DD-r²SCAN": 5.7, "HSEsol": 5.2}, "slopes_of_the_formation_energy": {"meV_per_%_of_biaxial_strain": {"(0 0 1)": {"HSE06": -97, "DD-r²SCAN": -79, "HSEsol": -76}}, "meV_per_%_of_strain_under_uniaxial_stress": {"[1 0 0]": {"HSE06": -73, "DD-r²SCAN": -89, "HSEsol": -89}}}}], "levels": [{"transition": "(+3/0)", "notes": ["These charges' lowest forms are different centres, on unlike sites, along unlike axes or with their parts exchanged. So this level and its shifts hold only if the defect can move from one to the other."], "above_the_valence_band_eV": {"HSE06": 1.65, "DD-r²SCAN": 1.99, "r²SCAN": 0.87, "HSEsol": 1.64}, "growth_of_its_distance_from_the_valence_band_meV_per_GPa": {"HSE06": -6, "DD-r²SCAN": -1, "r²SCAN": -2, "HSEsol": 2}, "growth_of_its_distance_from_the_conduction_band_meV_per_GPa": {"HSE06": 2, "DD-r²SCAN": 3, "r²SCAN": 3, "HSEsol": 5}}, {"transition": "(0/-1)", "notes": ["In HSEsol it lies outside the gap."], "above_the_valence_band_eV": {"HSE06": 5.23, "DD-r²SCAN": 5.69, "HSEsol": 5.25}, "growth_of_its_distance_from_the_valence_band_meV_per_GPa": {"HSE06": 11, "DD-r²SCAN": 22, "HSEsol": 23}, "growth_of_its_distance_from_the_conduction_band_meV_per_GPa": {"HSE06": -15, "DD-r²SCAN": -20, "HSEsol": -16}}], "agreement_of_the_methods": "Each of the defect's volumes and slopes has 3 to 4 methods. Of the 15 that aren't close to zero, they differ on the sign of 2 (the biaxial slope for the charge +3 on (0 0 1) and the shift of (+3/0) from the valence band), and their range is a median 38% of the largest size. They differ on the order of the charges' volumes.", "series_in_HSE06": {"hydrostatic_pressure": {"volume_change_%": [-1.5, 0.0, 1.5], "pressure_GPa": [2.91, 0.0, -3.05], "band_gap_eV": [5.294, 5.296, 5.311], "charge_+3": {"change_in_formation_energy_meV": [80, 0, -109], "the_same_at_the_conduction_band_meV": [73, 0, -64], "mean_distance_from_F_to_its_3_nearest_Zr_Å": [2.209, 2.217, 2.226], "mean_distance_from_N_to_its_1_nearest_O_Å": [1.36, 1.361, 1.363]}, "charge_0": {"change_in_formation_energy_meV": [39, 0, -32], "mean_distance_from_F_to_its_3_nearest_Zr_Å": [2.206, 2.216, 2.228], "mean_distance_from_N_to_its_4_nearest_Zr_Å": [2.149, 2.16, 2.172]}, "charge_-1": {"change_in_formation_energy_meV": [83, 0, -57], "mean_distance_from_F_to_its_3_nearest_Zr_Å": [2.215, 2.224, 2.235], "mean_distance_from_N_to_its_4_nearest_Zr_Å": [2.148, 2.159, 2.171]}, "(+3/0)_between_different_centres_above_the_valence_band_eV": [1.64, 1.654, 1.679], "(0/-1)_above_the_valence_band_eV": [5.273, 5.228, 5.203]}, "biaxial_strain_on_(0 0 1)": {"strain_%": [-2.0, -1.0, 0.0, 1.0, 2.0], "stress_GPa": [-8.19, -4.09, 0.0, 3.97, 7.74], "volume_change_per_unit_strain": 1.05, "band_gap_eV": [5.553, 5.396, 5.296, 5.226, 5.17], "rise_of_the_valence_top_beyond_its_mean_slope_meV": [-42, -12, 0, -10, -36], "charge_+3": {"change_in_formation_energy_meV": [-156, -48, 0, -20, -95], "the_same_at_the_conduction_band_meV": [615, 251, 0, -231, -474], "mean_distance_from_F_to_its_3_nearest_Zr_Å": [2.193, 2.205, 2.217, 2.229, 2.242], "mean_distance_from_N_to_its_1_nearest_O_Å": [1.358, 1.36, 1.361, 1.363, 1.364]}, "charge_0": {"change_in_formation_energy_meV": [80, 39, 0, -37, -73], "mean_distance_from_F_to_its_3_nearest_Zr_Å": [2.203, 2.207, 2.216, 2.226, 2.238], "mean_distance_from_N_to_its_4_nearest_Zr_Å": [2.15, 2.155, 2.16, 2.167, 2.173]}, "charge_-1": {"change_in_formation_energy_meV": [232, 107, 0, -89, -168], "mean_distance_from_F_to_its_3_nearest_Zr_Å": [2.21, 2.216, 2.224, 2.234, 2.244], "mean_distance_from_N_to_its_4_nearest_Zr_Å": [2.148, 2.153, 2.159, 2.166, 2.172]}, "(+3/0)_between_different_centres_above_the_valence_band_eV": [1.732, 1.683, 1.654, 1.648, 1.661], "(0/-1)_above_the_valence_band_eV": [5.38, 5.297, 5.228, 5.176, 5.133]}, "uniaxial_stress_along_[1 0 0]": {"strain_%": [-1.0, 0.0, 1.0], "stress_GPa": [-2.3, 0.0, 2.43], "volume_change_per_unit_strain": 0.47, "band_gap_eV": [5.296, 5.296, 5.285], "charge_+3": {"change_in_formation_energy_meV": [-33, 0, 26], "the_same_at_the_conduction_band_meV": [-34, 0, -8], "mean_distance_from_F_to_its_3_nearest_Zr_Å": [2.216, 2.217, 2.219], "mean_distance_from_N_to_its_1_nearest_O_Å": [1.36, 1.361, 1.362]}, "charge_0": {"change_in_formation_energy_meV": [24, 0, -24], "mean_distance_from_F_to_its_3_nearest_Zr_Å": [2.214, 2.216, 2.219], "mean_distance_from_N_to_its_4_nearest_Zr_Å": [2.158, 2.16, 2.163]}, "charge_-1": {"change_in_formation_energy_meV": [74, 0, -72], "mean_distance_from_F_to_its_3_nearest_Zr_Å": [2.223, 2.224, 2.226], "mean_distance_from_N_to_its_4_nearest_Zr_Å": [2.157, 2.159, 2.161]}, "(+3/0)_between_different_centres_above_the_valence_band_eV": [1.673, 1.654, 1.637], "(0/-1)_above_the_valence_band_eV": [5.279, 5.228, 5.18]}}, "run_times": ["HSE06 relaxation and search for lower states of the perfect supercell, in the DFT code (144 atoms): 37 s on one H200.", "HSE06 relaxation and search for lower states, in the DFT code, 3 runs (144 atoms): 30 to 36 s each on one H200.", "HSE06 relaxations and searches for lower states under strain of the perfect supercell, in the DFT code, 2 runs (144 atoms): 54 to 107 s each on one H100.", "HSE06 relaxations and searches for lower states under strain of the perfect supercell, in the DFT code (144 atoms): 51 s on one H200.", "HSE06 relaxations and searches for lower states under strain, in the DFT code, 3 runs (144 atoms): 181 to 218 s each on one H200.", "DD-r²SCAN relaxation and search for lower states of the perfect supercell, in the DFT code (144 atoms): 49 s on one H200.", "DD-r²SCAN relaxation and search for lower states, in the DFT code, 3 runs (144 atoms): 41 to 53 s each on one H200.", "r²SCAN relaxation and search for lower states of the perfect supercell, in the DFT code (144 atoms): 147 s on 8 vCPUs (AMD EPYC).", "r²SCAN relaxation and search for lower states, in the DFT code, 3 runs (144 atoms): 267 to 455 s each on 8 vCPUs (Intel Xeon).", "HSEsol relaxation and search for lower states of the perfect supercell, in the DFT code (144 atoms): 46 s on one H200.", "HSEsol relaxation and search for lower states, in the DFT code, 3 runs (144 atoms): 44 to 53 s each on one H200."]}